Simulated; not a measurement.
{"material": "amorphous Si₆₂Al₃₈ oxynitride with 7% N", "family": "silicate, aluminate and oxynitride glasses", "design": {"Al": 38, "Mg": 0, "Sr": 0, "La": 0, "Y": 0, "Sc": 0, "Ta": 0, "Ti": 0, "nitrogen": 7}, "nominal_atomic_percent": {"Si": 22.55, "Al": 13.82, "O": 59.17, "N": 4.45}, "method": "One small cell of this glass, which a learned potential quenched from the melt. r²SCAN in the DFT code relaxed the atoms without spin, in a cell whose volume the potential had set, and HSE06 was run on the result. A gap lies between a cell's highest filled and lowest empty levels at Γ, so tail and defect states count. The formation energy is from the elements' crystals and O₂ and N₂ molecules, with no correction. The quench is many orders of magnitude faster than any real melt's, and the glass has no hydrogen or pores, so a deposited film may be denser or lighter. This composition may crystallise, unmix or lose nitrogen when it is really melted.", "check_against_measurements": "None of these values has been checked against measurements.", "atoms_in_the_cell": {"Al": 12, "N": 4, "O": 48, "Si": 18}, "shows_crystalline_order": false, "formation_energy_ev_per_atom": -2.791, "r2scan_gap_ev": 3.897, "hse06_gap_ev": 4.879, "relaxation": {"converged": true, "steps": 6, "energy_change_ev": -0.092, "largest_force_left_ev_per_angstrom": 0.061}, "structure_from_the_learned_potential": {"cubic_cell_side_angstrom": 10.32, "positions_angstrom": {"Al": [[7.37, 5.771, 7.742], [4.038, 8.867, 2.608], [0.05, 1.644, 1.211], [3.749, 5.713, 1.464], [2.888, 3.32, 4.899], [0.586, 6.4, 0.455], [9.352, 9.485, 4.839], [5.263, 4.618, 5.518], [3.701, 6.858, 4.316], [6.562, 3.138, 7.791], [2.651, 5.797, 6.866], [5.22, 3.359, 1.489]], "N": [[0.037, 3.156, 8.072], [5.502, 9.289, 6.789], [0.84, 5.661, 6.694], [3.16, 5.377, 8.547]], "O": [[1.439, 3.071, 5.802], [0.144, 8.557, 6.212], [8.827, 1.41, 2.038], [8.779, 6.725, 7.454], [2.762, 9.655, 6.312], [6.902, 3.34, 1.184], [3.114, 1.462, 4.343], [4.88, 3.089, 4.755], [0.885, 1.326, 10.062], [1.825, 5.652, 1.576], [3.577, 7.185, 6.125], [0.757, 0.126, 4.801], [6.519, 4.576, 6.67], [9.091, 2.679, 0.041], [3.85, 3.982, 0.503], [1.679, 7.306, 9.752], [9.734, 7.197, 1.43], [4.255, 6.732, 0.196], [5.318, 4.995, 2.239], [2.543, 9.749, 2.773], [5.121, 3.352, 8.684], [3.858, 8.133, 8.453], [2.619, 4.064, 3.341], [6.196, 6.923, 8.168], [7.878, 4.213, 8.625], [6.051, 9.246, 9.449], [3.882, 7.113, 2.584], [8.026, 10.065, 5.734], [5.438, 6.039, 4.471], [9.037, 8.828, 3.338], [2.644, 2.65, 8.672], [9.284, 4.018, 5.666], [10.017, 5.129, 9.996], [4.3, 8.664, 4.394], [7.238, 6.99, 2.555], [0.948, 0.663, 7.52], [1.969, 6.411, 4.171], [5.302, 9.526, 1.669], [3.561, 4.666, 5.898], [9.258, 6.551, 4.943], [7.596, 4.755, 3.784], [6.677, 1.587, 7.051], [10.28, 4.778, 3.29], [6.898, 0.941, 0.291], [4.888, 1.936, 2.422], [5.736, 0.636, 4.729], [1.092, 1.629, 2.581], [7.819, 8.935, 1.003]], "Si": [[8.514, 7.973, 2.094], [7.819, 2.067, 0.978], [1.864, 0.639, 3.533], [4.083, 8.776, 6.009], [6.472, 9.707, 0.6], [4.79, 1.671, 3.979], [1.523, 5.243, 3.152], [0.357, 3.975, 6.575], [6.541, 0.248, 6.139], [5.493, 8.35, 8.268], [9.381, 3.885, 9.264], [1.209, 9.92, 6.367], [3.669, 3.862, 9.14], [9.976, 6.831, 6.407], [3.197, 6.903, 9.338], [9.097, 5.011, 4.387], [1.171, 1.928, 8.603], [6.449, 5.749, 3.165]]}}, "structure_relaxed_by_dft": {"cubic_cell_side_angstrom": 10.32, "positions_angstrom": {"Al": [[7.367, 5.774, 7.762], [4.057, 8.837, 2.598], [0.044, 1.605, 1.191], [3.761, 5.715, 1.453], [2.879, 3.327, 4.894], [0.574, 6.409, 0.432], [9.346, 9.456, 4.83], [5.251, 4.625, 5.539], [3.682, 6.858, 4.326], [6.565, 3.121, 7.783], [2.645, 5.798, 6.88], [5.251, 3.367, 1.47]], "N": [[0.045, 3.155, 8.076], [5.512, 9.27, 6.793], [0.835, 5.668, 6.708], [3.176, 5.385, 8.554]], "O": [[1.44, 3.089, 5.82], [0.134, 8.561, 6.23], [8.825, 1.346, 2.008], [8.783, 6.728, 7.491], [2.761, 9.638, 6.292], [6.941, 3.343, 1.187], [3.104, 1.466, 4.328], [4.853, 3.076, 4.81], [0.905, 1.308, 10.049], [1.828, 5.674, 1.572], [3.558, 7.188, 6.131], [0.75, 0.108, 4.798], [6.523, 4.568, 6.679], [9.105, 2.662, 0.051], [3.875, 3.997, 0.491], [1.664, 7.314, 9.727], [9.703, 7.175, 1.419], [4.243, 6.776, 0.205], [5.345, 5.001, 2.227], [2.55, 9.715, 2.776], [5.133, 3.327, 8.688], [3.843, 8.138, 8.442], [2.597, 4.068, 3.34], [6.162, 6.9, 8.174], [7.877, 4.194, 8.628], [6.043, 9.241, 9.443], [3.894, 7.086, 2.601], [8.027, 10.028, 5.743], [5.436, 6.034, 4.482], [9.056, 8.846, 3.31], [2.648, 2.653, 8.662], [9.286, 4.045, 5.67], [10.029, 5.116, 9.978], [4.307, 8.642, 4.398], [7.209, 7.038, 2.556], [0.97, 0.661, 7.512], [1.961, 6.421, 4.173], [5.307, 9.53, 1.669], [3.541, 4.696, 5.872], [9.244, 6.579, 4.971], [7.608, 4.798, 3.782], [6.692, 1.563, 7.052], [10.28, 4.807, 3.307], [6.85, 0.965, 0.288], [4.925, 1.969, 2.45], [5.736, 0.626, 4.731], [1.087, 1.596, 2.567], [7.838, 8.97, 0.98]], "Si": [[8.503, 7.988, 2.07], [7.822, 2.05, 0.972], [1.873, 0.617, 3.512], [4.09, 8.763, 6.009], [6.468, 9.721, 0.587], [4.794, 1.68, 3.994], [1.522, 5.264, 3.145], [0.347, 3.987, 6.584], [6.546, 0.23, 6.142], [5.474, 8.338, 8.28], [9.379, 3.872, 9.275], [1.211, 9.916, 6.357], [3.679, 3.867, 9.127], [9.97, 6.837, 6.434], [3.189, 6.917, 9.349], [9.101, 5.045, 4.395], [1.181, 1.93, 8.593], [6.448, 5.782, 3.168]]}}, "run_times": ["a learned potential's quench at 7 K/ps in LAMMPS, 4 melts to a run, 4 runs (396 to 404 atoms): 4,664 to 5,535 s each on 4 vCPUs (AMD EPYC).", "a learned potential's quench of 6 small cells in LAMMPS (80 atoms): 216 s on 4 vCPUs (AMD EPYC).", "r²SCAN relaxation, 6 runs (77 to 82 atoms): 17 to 38 s each on 16 vCPUs (AMD EPYC).", "r²SCAN single point, 6 runs (77 to 82 atoms): 5 to 9 s each on 16 vCPUs (AMD EPYC).", "HSE06 single point, 6 runs (77 to 82 atoms): 16 to 24 s each on 16 vCPUs (AMD EPYC)."]}